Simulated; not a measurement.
{"material": "Fm-3m GeTe(111) on P6₃/mmc InSe(0001)", "family": "junctions of semiconductors and insulators", "design": {"substrate": "InSe", "film": "GeTe Fm-3m", "fit": 1}, "method": "One abrupt interface between two stoichiometric slabs in vacuum, at 0 K, with the film strained to the substrate. Indices are on the axes of each space group's standard setting. Each crystal was relaxed beforehand in r²SCAN+rVV10 in VASP. The learned potential PET-MAD ranked its faces and endings, and with D3 chose the arrangement, and but for magnetic metals and some other magnets set the film's thinning and inner displacements and each slab's far face, which DFT holds as they are. r²SCAN+rVV10 in our DFT code (PAW, 480 eV, dipole correction) relaxed up to 6 Å on each side of the interface, and the same atoms of each slab alone, for up to three pairs of endings. The values are those of the pair with the highest work of separation less the cost of its two cuts, which is the potential's less what the bare slabs gain in DFT. Band edges are those of the unstrained bulk crystals in HSE06, plus any spin–orbit shift from r²SCAN in VASP, lined up by the atoms' potentials in each slab's middle, and followed to the interface along any field there.", "check_against_measurements": {"summary": "The valence offsets were compared with published measurements on 103 pairs, whatever face was measured, and the conduction offsets on 40, many of them derived from measured gaps. They were 0.91 and 0.93 eV off (root mean square). Half of the valence offsets were within 0.38 eV, but 19 missed by over 1 eV, and the worst by 3.9 eV. Sorted afterwards, those with a face that is said to be made neutral by a partly filled plane, or with a warning of a field, did no better than predicting no change, and those with a gap of over 6 eV were about 1.2 eV off. The work and the dipole are unchecked. About a fifth of the library was added after this comparison: most of its magnets, ordered alloys and semimetals, every crystal of over 24 atoms, and those with Pr, Nd or a noble gas.", "properties": {"valence offset": {"bar": "missed, with a mean error in a change of 0.92 eV, against a bar of 0.35 and 1.76 for predicting no change", "least_change_taken_as_resolved": "0.95 eV"}, "conduction offset": {"bar": "missed, with a mean error in a change of 0.70 eV, against a bar of 0.35 and 1.42 for predicting no change", "least_change_taken_as_resolved": "0.95 eV"}}}, "known_limit": "Our DFT code often warns that a k-mesh, which is shifted off Γ, lacks the crystal's symmetry. For 107 bulk crystals with that warning, the HSE06 gaps were within 0.1 eV of VASP's. Its effect on the slabs is untested.", "warnings": ["Spin–orbit coupling may close or invert GeTe's gap, which these edges don't allow for, so they may be out by a few tenths of an eV.", "Nothing tests how far the two crystals would react in time, or whether this interface could be grown. Other faces, endings or oxygen contents can give very different values."], "caution": "Some of these results are doubtful; see the notes after them.", "substrate": {"formula": "InSe", "space_group": "P6_3/mmc", "lattice_lengths_A": [4.026, 4.026, 16.911], "face": "(0001)", "cells_in_the_ending": 1, "outer_planes_before_relaxing": "Se, In at 1.3 Å", "on_the_relaxed_bare_face": "each element's outermost atom lies at a depth of 0.0 Å for Se and 1.3 Å for In", "hse06_gap_eV": 1.12, "r2scan_rvv10_gap_without_spin_orbit_coupling_eV": 0.81, "spin_orbit_coupling_included": true, "bare_ionisation_energy_eV": 5.69, "bare_electron_affinity_eV": 4.57}, "film": {"formula": "GeTe", "space_group": "Fm-3m", "lattice_lengths_A": [5.945, 5.945, 5.945], "face": "(111)", "cells_in_the_ending": 2, "outer_planes_before_relaxing": "Ge, Te₂ at 1.7 Å", "on_the_relaxed_bare_face": "each element's outermost atom lies at a depth of 0.0 Å for Ge and 1.4 Å for Te", "note": "The lattice lengths are the unstrained crystal's, and the bare levels the strained film's.", "hse06_gap_eV": 0.28, "r2scan_rvv10_gap_without_spin_orbit_coupling_eV": 0.12, "spin_orbit_coupling_included": true, "bare_ionisation_energy_eV": 4.36, "bare_electron_affinity_eV": 4.08}, "fit": "2 cells of GeTe(111) on 2 of InSe(0001), with [10-1] along [11-20], in 28.1 Å² and 52 atoms; the film is strained by −4.2% and −4.2% in the plane and +4.0% along its normal", "values": {"valence_offset_eV": 1.27, "conduction_offset_eV": 0.43, "work_of_separation_J_per_m2": 0.34, "shortest_distance_across_A": 3.32, "interface_dipole_eV": -0.07, "alignment": "a broken gap (type III), with the lower conduction edge in InSe and the higher valence edge in GeTe"}, "standard_errors": {"valence_offset_eV": 0.2, "conduction_offset_eV": 0.2, "interface_dipole_eV": 0.2}, "definitions": {"valence_offset_eV": "The film's valence edge less the substrate's.", "conduction_offset_eV": "The film's conduction edge less the substrate's.", "work_of_separation_J_per_m2": "The energy to part the interface into two relaxed slabs, with the film still strained.", "shortest_distance_across_A": "The shortest distance between an atom of the substrate and one of the film.", "interface_dipole_eV": "How far joining raises the film's levels against the substrate's, from where a common vacuum level puts them.", "standard_errors": "Rough allowances for tied endings, a field in a slab, charge in r²SCAN's bands or a semimetal's gap on the k-mesh. They aren't statistical, and leave out the method's own error."}, "search": ["the learned potential PET-MAD, with D3's dispersion, relaxed 32 placings, and has a work of separation of 0.40 J/m² for this one", "InSe ends, before relaxing and in one cell of its face, in Se, In at 1.3 Å", "GeTe(111) is made neutral by a partly filled outer plane, and ends, before relaxing and in 2 cells of its face, in Ge, Te₂ at 1.7 Å"], "other_endings": [], "bonding": "shortest distance across 3.32 Å (Ge–Se, the film's atom first); contacts within 1.17 times their covalent radii and 0.7 Å of both atoms' shortest: none", "structure": {"cell_A": [[4.026, 0.0, 0.0], [0.0, 6.973, 0.0], [0.0, 0.0, 64.0]], "symbols": "Se In In Se Se In In Se Se In In Se Se In In Se Se In In Se Se In In Se Ge Te Te Ge Ge Te Te Ge Ge Te Te Ge Ge Te Te Ge Ge Te Te Ge Ge Te Te Ge Ge Te Te Ge", "substrate_atoms": 24, "positions_from_the_learned_potential_A": [[0.01, 2.33, 7.5], [2.02, 1.17, 8.77], [2.01, 1.16, 11.57], [0.0, 2.32, 12.83], [2.01, 1.16, 15.96], [0.0, 2.32, 17.23], [0.0, 2.32, 20.02], [2.01, 1.16, 21.29], [0.0, 2.32, 24.42], [2.01, 1.16, 25.69], [2.01, 1.17, 28.49], [4.02, 2.32, 29.79], [2.02, 5.82, 7.5], [0.01, 4.66, 8.77], [0.0, 4.65, 11.57], [2.01, 5.81, 12.83], [0.0, 4.65, 15.96], [2.01, 5.81, 17.23], [2.01, 5.81, 20.02], [0.0, 4.65, 21.29], [2.01, 5.81, 24.42], [4.03, 4.65, 25.67], [4.02, 4.62, 28.47], [2.01, 5.79, 29.75], [4.01, 2.26, 56.5], [2.0, 1.0, 55.1], [4.01, 4.56, 55.01], [2.0, 3.42, 53.44], [4.01, 6.96, 52.96], [4.01, 2.22, 51.33], [2.0, 5.7, 51.45], [4.01, 4.57, 49.59], [2.0, 1.09, 49.59], [2.0, 3.41, 47.81], [4.01, 6.9, 47.81], [2.0, 5.74, 46.02], [4.01, 2.25, 46.02], [4.01, 4.57, 44.24], [2.0, 1.09, 44.24], [4.01, 6.9, 42.45], [2.0, 3.41, 42.45], [2.0, 5.74, 40.67], [4.01, 2.25, 40.67], [2.0, 1.09, 38.88], [4.01, 4.57, 38.88], [4.01, 6.91, 37.15], [2.0, 3.45, 37.07], [4.01, 2.21, 35.52], [2.0, 5.71, 35.03], [2.0, 1.19, 33.47], [4.01, 4.55, 33.47], [4.02, 6.91, 32.06]], "relaxed_positions_A": [[0.01, 2.33, 7.5], [2.02, 1.17, 8.77], [2.01, 1.16, 11.57], [0.0, 2.32, 12.83], [2.01, 1.16, 15.96], [0.0, 2.32, 17.23], [0.0, 2.32, 20.02], [2.01, 1.16, 21.29], [0.0, 2.32, 24.42], [2.01, 1.16, 25.69], [2.01, 1.16, 28.49], [4.02, 2.32, 29.77], [2.02, 5.82, 7.5], [0.01, 4.66, 8.77], [0.0, 4.65, 11.57], [2.01, 5.81, 12.83], [0.0, 4.65, 15.96], [2.01, 5.81, 17.23], [2.01, 5.81, 20.02], [0.0, 4.65, 21.29], [2.01, 5.81, 24.42], [4.03, 4.65, 25.68], [4.02, 4.62, 28.46], [2.01, 5.78, 29.73], [4.02, 2.27, 56.45], [2.0, 1.02, 55.06], [4.02, 4.57, 54.96], [2.0, 3.44, 53.39], [4.02, 6.97, 52.91], [4.02, 2.24, 51.28], [2.0, 5.72, 51.4], [4.02, 4.59, 49.54], [2.0, 1.1, 49.54], [2.0, 3.43, 47.76], [4.02, 6.91, 47.76], [2.0, 5.75, 45.97], [4.02, 2.26, 45.97], [4.02, 4.59, 44.19], [2.0, 1.1, 44.19], [4.02, 6.91, 42.4], [2.0, 3.43, 42.4], [2.0, 5.75, 40.62], [4.02, 2.26, 40.62], [2.0, 1.1, 38.83], [4.02, 4.59, 38.83], [4.02, 6.91, 37.11], [2.0, 3.49, 37.03], [4.01, 2.25, 35.53], [2.0, 5.7, 35.01], [2.0, 1.24, 33.45], [4.02, 4.53, 33.43], [4.02, 6.92, 32.12]], "largest_force_eV_per_A": 0.03}, "notes_on_the_results": {"warnings": ["Alone, the slab of GeTe has states deep in its gap, as a face that isn't fully reconstructed does. Its bare levels, the dipole and the work may therefore be far from a real surface's, and so may the line-up where the crystals hardly bond.", "In r²SCAN's narrower gaps the two crystals' bands overlap, so charge that passes between them may make the offsets too small."]}, "run_times": ["structure search with the learned potential PET-MAD and D3 (52 atoms): 135 s on 16 vCPUs (AMD EPYC).", "r²SCAN+rVV10 potentials and edges of a bulk crystal in our DFT code, 2 runs (2 to 8 atoms): 3 to 8 s each on 16 vCPUs (AMD EPYC, Intel Xeon).", "HSE06 band edges of a bulk crystal in our DFT code, 2 runs (2 to 8 atoms): 5 to 14 s each on 16 vCPUs (AMD EPYC, Intel Xeon).", "r²SCAN+rVV10 relaxation of a slab in our DFT code, 3 runs (24 to 52 atoms): 32 to 135 s each on 16 vCPUs (AMD EPYC, Intel Xeon).", "r²SCAN+rVV10 single point of a slab in our DFT code, 3 runs (24 to 52 atoms): 26 to 103 s each on 16 vCPUs (AMD EPYC)."]}